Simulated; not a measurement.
{"property": "how strain changes a point defect's energies", "host": "monoclinic ZrO2", "formula": "ZrO2", "defect": "Ge on a site of Zr paired with La on a site of Zr", "symbol": "Ge_Zr–La_Zr", "method": "Plane-wave PAW DFT, in a supercell of 144 sites with one k-point away from Γ, Gaussian smearing of 0.01 eV and no symmetry, at 0 K and without vibrations, dispersion or spin–orbit coupling. Each charge starts from its own lowest site, structure and spin, which a search of many sites, rebonded shapes and random moves had found in r²SCAN and HSE06, without strain and with an older build. HSE06 relaxed the atoms to 0.005 eV/Å without strain, and to 0.01 at each strain of the series. DD-r²SCAN and r²SCAN each moved the atoms again, without strain. Each method has its own lattice and elastic constants, and its cutoff's middle is 510 eV in HSE06, 570 eV in DD-r²SCAN and 570 eV in r²SCAN. DD-r²SCAN is a dielectric-dependent global hybrid on r²SCAN, whose 20.6% of exact exchange is the inverse of r²SCAN's optical permittivity. Each relaxed cell was searched for lower electronic states. A strained one starts from the unstrained structure and magnetic order, so another form may come lower under strain. Dipoles come from the stress less the perfect supercell's, averaged over the defect's own symmetry. Charged formation energies have Kumagai and Oba's correction, with r²SCAN's static permittivity and its slope in the strain. Their dipoles take the band edge's own slope, in place of the program's estimated offset.", "known_error": "Against measurements, and as a share of their mean size, HSE06 missed the volumes of 12 dopants in Si, Ge, GaAs and diamond by 20% on average, the pressure shifts of 16 levels in Si, Ge, GaAs and InP by 19%, and the traceless dipoles of 6 defects in Si and diamond by 26%, with every clear sign right. Most of those levels' shifts are largely the band's own. No other host was checked, and so no oxide or nitride.", "definitions": "Strain and stress are positive in tension. The conventional cell's a lies along x and its b in the plane of x and y, and tensors are listed as xx, yy, zz, yz, xz and xy. The elastic dipole is minus the formation energy's slope in the strain, with the atoms' chemical potentials fixed. The relaxation volume is that energy's slope in the pressure, where 1 Å³ is 6.24 meV/GPa. It's the crystal's change of volume at a fixed number of sites. An atom's listed neighbours are only its nearest, and may leave out bonds that are over about a tenth longer. A charged defect's values depend on where its electrons go, and have the Fermi level tied to the valence band's top unless they name the conduction band. Where a strain splits either edge, dipoles and slopes take its mean, while the series takes the highest valence state and the lowest conduction one. Under biaxial strain the crystal is a film on the named plane with a free face, and under uniaxial stress a bar along the named direction with free sides, both by linear elasticity. The values hold only for the printed form and its copies under the host's symmetry. Any form on an unlike site or along an unlike bond wasn't strained, though it can lie close in energy and have slopes of the other sign.", "notes": ["At the charge -3: In the search this pair lay above its separated parts at every Fermi level, so it isn't bound, and would last only while they can't move.", "By the search it can also take the charge 0, +1 and +2, at which it wasn't strained."], "host_crystal": {"space_group": "P2_1/c", "a_b_c_Å": {"HSE06": [5.15, 5.197, 5.323], "DD-r²SCAN": [5.135, 5.199, 5.305], "r²SCAN": [5.153, 5.225, 5.33]}, "β_in_HSE06_degrees": 99.6, "volume_per_atom_Å3": {"HSE06": 11.71, "DD-r²SCAN": 11.65, "r²SCAN": 11.8}, "bulk_modulus_GPa": {"HSE06": 203, "DD-r²SCAN": 185, "r²SCAN": 176}, "elastic_constants_in_HSE06_GPa": {"C11": 344, "C12": 177, "C13": 107, "C15": 45, "C22": 393, "C23": 170, "C25": -6, "C33": 293, "C35": 1, "C44": 87, "C46": -10, "C55": 92, "C66": 130}, "band_gap_eV": {"HSE06": 5.3, "DD-r²SCAN": 6.02, "r²SCAN": 4.15}, "gap_under_pressure_meV_per_GPa": {"HSE06": -3.6, "DD-r²SCAN": 1.9, "r²SCAN": 0.8}, "dipole_to_add_per_unit_charge_for_the_conduction_band_in_HSE06_eV": [0.1, 3.7, -3.5, 0.0, -2.1, 0.0]}, "states": [{"charge": -1, "net_spin_μB": 0, "structure_in_HSE06": {"point_group_within_0.1_Å": "1", "in_words": "One Ge has 6 O at 1.82 to 2.02 Å, and lies 0.25 Å from a site of Zr, which in the perfect crystal has 7 neighbours at a mean 2.15 Å. One La has 7 O at 2.25 to 2.50 Å, and lies 0.27 Å from a site of Zr, which in the perfect crystal has 7 neighbours at a mean 2.15 Å. The host's other largest moves are O by 0.52 Å, O by 0.51 Å and O by 0.31 Å.", "nearest_atoms_Å": ["Ge 1.33 1.29 -0.26", "La -1.33 -1.29 0.27", "O 0.61 -0.06 0.73", "O -0.26 2.26 -0.42", "O 2.08 2.35 1.18", "O 0.60 0.48 -1.88", "O 2.41 2.65 -1.30", "O 2.86 0.15 -0.93", "O -0.28 -3.15 -0.45", "O -2.32 0.18 -1.21", "O -0.63 -2.15 2.35", "O -2.74 0.21 1.60", "O -2.68 -2.56 -1.41", "O -3.13 -2.60 1.40", "O 2.84 -0.16 1.88"]}, "Bader_charges_and_volumes_in_HSE06": "Ge +2.56 e and 6.4 Å³; La +2.19 e and 16.7 Å³; the perfect host's O -1.36 e and 12.7 Å³; the perfect host's Zr +2.73 e and 9.8 Å³", "elastic_dipole_eV": {"HSE06": [14.7, 5.6, 11.2, -0.5, 5.4, -8.2], "DD-r²SCAN": [15.1, 4.8, 12.3, -0.5, 5.6, -8.4], "r²SCAN": [14.9, 5.0, 11.8, -0.5, 5.5, -8.0]}, "relaxation_volume_Å3": {"HSE06": 8.6, "DD-r²SCAN": 10.3, "r²SCAN": 10.5}, "relaxation_volume_with_the_Fermi_level_at_the_conduction_band_Å3": {"HSE06": 9.2, "DD-r²SCAN": 10.0, "r²SCAN": 10.4}, "slopes_of_the_formation_energy": {"meV_per_%_of_biaxial_strain": {"(0 0 1)": {"HSE06": -73, "DD-r²SCAN": -55, "r²SCAN": -60}}, "meV_per_%_of_strain_under_uniaxial_stress": {"[1 0 0]": {"HSE06": -82, "DD-r²SCAN": -96, "r²SCAN": -92}}}}, {"charge": -3, "net_spin_μB": 0, "structure_in_HSE06": {"point_group_within_0.1_Å": "1", "in_words": "One La has 7 O at 2.27 to 2.46 Å, and lies 0.22 Å from a site of Zr, which in the perfect crystal has 7 neighbours at a mean 2.15 Å. One Ge has 3 O at 1.93 to 2.02 Å, and lies 0.35 Å from a site of Zr, which in the perfect crystal has 7 neighbours at a mean 2.15 Å. The host's other largest moves are O by 0.44 Å and O by 0.34 Å.", "nearest_atoms_Å": ["Ge -1.23 1.17 -0.24", "La 1.24 -1.17 0.25", "O -2.81 2.26 -0.42", "O -2.14 -0.32 0.63", "O -1.81 0.47 -2.04", "O 3.28 -0.24 0.65", "O 0.71 0.12 -1.55", "O 0.18 0.18 1.84", "O 2.54 -2.98 -0.49", "O -0.38 -2.57 1.38", "O 0.08 -2.51 -1.47", "O 2.16 -2.08 2.33"]}, "Bader_charges_and_volumes_in_HSE06": "La +2.18 e and 16.4 Å³; Ge +1.45 e and 13.1 Å³", "elastic_dipole_eV": {"HSE06": [39.3, 26.5, 28.8, 0.2, 0.4, 0.5], "DD-r²SCAN": [41.3, 26.4, 32.3, 0.2, 0.5, 0.6], "r²SCAN": [38.8, 24.9, 29.7, 0.2, 0.8, 0.5]}, "relaxation_volume_Å3": {"HSE06": 25.8, "DD-r²SCAN": 31.1, "r²SCAN": 30.4}, "relaxation_volume_with_the_Fermi_level_at_the_conduction_band_Å3": {"HSE06": 27.5, "DD-r²SCAN": 30.2, "r²SCAN": 30.0}, "slopes_of_the_formation_energy": {"meV_per_%_of_biaxial_strain": {"(0 0 1)": {"HSE06": -383, "DD-r²SCAN": -349, "r²SCAN": -334}}, "meV_per_%_of_strain_under_uniaxial_stress": {"[1 0 0]": {"HSE06": -246, "DD-r²SCAN": -284, "r²SCAN": -263}}}}], "levels": [{"transition": "(-1/-3)", "notes": ["These charges' lowest forms are different centres, on unlike sites, along unlike axes or with their parts exchanged. So this level and its shifts hold only if the defect can move from one to the other."], "above_the_valence_band_eV": {"HSE06": 4.19, "DD-r²SCAN": 4.72, "r²SCAN": 3.43}, "growth_of_its_distance_from_the_valence_band_meV_per_GPa": {"HSE06": 54, "DD-r²SCAN": 65, "r²SCAN": 62}, "growth_of_its_distance_from_the_conduction_band_meV_per_GPa": {"HSE06": -57, "DD-r²SCAN": -63, "r²SCAN": -61}}], "agreement_of_the_methods": "Each of the defect's volumes and slopes has 3 methods. Of the 10 that aren't close to zero, they agree on every sign, and their range is a median 14% of the largest size. They agree on the order of the charges' volumes.", "series_in_HSE06": {"hydrostatic_pressure": {"volume_change_%": [-1.5, 0.0, 1.5], "pressure_GPa": [2.91, 0.0, -3.05], "band_gap_eV": [5.294, 5.296, 5.311], "charge_-1": {"change_in_formation_energy_meV": [169, 0, -160], "mean_distance_from_Ge_to_its_6_nearest_O_Å": [1.93, 1.936, 1.944], "mean_distance_from_La_to_its_7_nearest_O_Å": [2.378, 2.388, 2.398]}, "charge_-3": {"change_in_formation_energy_meV": [512, 0, -489], "mean_distance_from_La_to_its_7_nearest_O_Å": [2.358, 2.368, 2.381], "mean_distance_from_Ge_to_its_3_nearest_O_Å": [1.969, 1.963, 1.96]}, "(-1/-3)_between_different_centres_above_the_valence_band_eV": [4.357, 4.185, 4.021]}, "biaxial_strain_on_(0 0 1)": {"strain_%": [-2.0, -1.0, 0.0, 1.0, 2.0], "stress_GPa": [-8.19, -4.09, 0.0, 3.97, 7.74], "volume_change_per_unit_strain": 1.05, "band_gap_eV": [5.553, 5.396, 5.296, 5.226, 5.17], "rise_of_the_valence_top_beyond_its_mean_slope_meV": [-42, -12, 0, -10, -36], "charge_-1": {"change_in_formation_energy_meV": [125, 71, 0, -77, -166], "mean_distance_from_Ge_to_its_6_nearest_O_Å": [1.922, 1.928, 1.936, 1.944, 1.952], "mean_distance_from_La_to_its_7_nearest_O_Å": [2.373, 2.38, 2.388, 2.396, 2.404]}, "charge_-3": {"change_in_formation_energy_meV": [748, 389, 0, -376, -740], "mean_distance_from_La_to_its_7_nearest_O_Å": [2.361, 2.364, 2.368, 2.374, 2.381], "mean_distance_from_Ge_to_its_3_nearest_O_Å": [1.94, 1.951, 1.963, 1.973, 1.982]}, "(-1/-3)_between_different_centres_above_the_valence_band_eV": [4.497, 4.344, 4.185, 4.036, 3.898]}, "uniaxial_stress_along_[1 0 0]": {"strain_%": [-1.0, 0.0, 1.0], "stress_GPa": [-2.3, 0.0, 2.43], "volume_change_per_unit_strain": 0.47, "band_gap_eV": [5.296, 5.296, 5.285], "charge_-1": {"change_in_formation_energy_meV": [80, 0, -83], "mean_distance_from_Ge_to_its_6_nearest_O_Å": [1.934, 1.936, 1.938], "mean_distance_from_La_to_its_7_nearest_O_Å": [2.385, 2.388, 2.391]}, "charge_-3": {"change_in_formation_energy_meV": [247, 0, -253], "mean_distance_from_La_to_its_7_nearest_O_Å": [2.366, 2.368, 2.37], "mean_distance_from_Ge_to_its_3_nearest_O_Å": [1.968, 1.963, 1.958]}, "(-1/-3)_between_different_centres_above_the_valence_band_eV": [4.268, 4.185, 4.1]}}, "run_times": ["HSE06 relaxation and search for lower states of the perfect supercell, in the DFT code (144 atoms): 37 s on one H200.", "HSE06 relaxation and search for lower states, in the DFT code, 2 runs (144 atoms): 34 to 36 s each on one H100.", "HSE06 relaxations and searches for lower states under strain of the perfect supercell, in the DFT code, 2 runs (144 atoms): 54 to 107 s each on one H100.", "HSE06 relaxations and searches for lower states under strain of the perfect supercell, in the DFT code (144 atoms): 51 s on one H200.", "HSE06 relaxations and searches for lower states under strain, in the DFT code, 2 runs (144 atoms): 223 to 234 s each on one H100.", "DD-r²SCAN relaxation and search for lower states of the perfect supercell, in the DFT code (144 atoms): 49 s on one H200.", "DD-r²SCAN relaxation and search for lower states, in the DFT code, 2 runs (144 atoms): 49 to 50 s each on one H100.", "r²SCAN relaxation and search for lower states of the perfect supercell, in the DFT code (144 atoms): 147 s on 8 vCPUs (AMD EPYC).", "r²SCAN relaxation and search for lower states, in the DFT code, 2 runs (144 atoms): 337 to 351 s each on 8 vCPUs (AMD EPYC 9755)."]}